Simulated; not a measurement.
{"series": "Adsorption of EtSH on monoclinic ZrO₂(-111), beyond DFT", "what_changes": "how the surface is ended", "about": "These values are gathered from the members' own records, and the series may have further members that aren't given here. A pair of members is compared in the methods that have both. The methods disagree on it if two put it in opposite orders, each by more than any stated margin, and it's otherwise too close to tell if one is within that margin. Signs are counted likewise. A percentage is null where the mean size is within the margin. Agreement between methods doesn't show that they're right.", "quantities": [{"quantity": "adsorption energy, in eV", "methods_and_checks": ["Plane-wave PAW DFT, with one adsorbate in a periodic slab's cell. A learned potential proposed the poses, r²SCAN+rVV10 relaxed the best, and the other functionals took its lowest structure, which they relaxed again on metals and left as it was elsewhere, so another form may be lower in them. Each value is for the lowest structure found in which the adsorbate stays whole, counted from the clean slab and the free adsorbate, and is negative for binding. A member that reacted in every start, or in effect in its lowest structure, is missing. Reactions weren't searched for and no barrier was calculated, so a member with no remark on a lower product may be only metastable too. Members can also differ in their cell, as each one's coverage shows, and unlike surfaces in their slab's thickness and in how fully they're ended. The methods beyond DFT are single points on r²SCAN+rVV10's structures. The RPA takes the whole slab and PBEsol's orbitals, and rSE adds renormalised single excitations. A CCSD(T)-corrected value is RPA+rSE's on the slab, or failing that r²SCAN+rVV10's, plus CCSD(T)'s difference from it on a capped cluster."], "members": [{"member": "bare monoclinic ZrO₂(-111)", "note": "0.8 per nm²; S bonded to the surface's Zr at 2.82 Å, hydrogen-bonded; in r²SCAN+rVV10 its class is unchecked against measurements; in RPA+rSE its class is unchecked against measurements", "RPA+rSE": -1.12, "RPA": -0.9, "r²SCAN+rVV10": -1.1, "rev-vdW-DF2": -0.98, "RPBE-D3": -0.95, "HSE06-D3": -1.2, "ωB97M-V": -1.08}, {"member": "hydroxylated monoclinic ZrO₂(-111), with 4.5 bridging OH per nm²", "note": "0.8 per nm²; S bonded to the surface's Zr at 2.90 Å, hydrogen-bonded; the search also met a lower product of a reaction, at -1.35 eV in r²SCAN+rVV10; in r²SCAN+rVV10 its class is unchecked against measurements; in RPA+rSE its class is unchecked against measurements", "RPA+rSE": -0.94, "RPA": -0.77, "r²SCAN+rVV10": -0.92, "rev-vdW-DF2": -0.81, "RPBE-D3": -0.82, "HSE06-D3": -1.05, "ωB97M-V": -0.94}], "agreement": {"margin": 0.05, "all methods": {"on_each_member's_sign": {"agree": 2, "disagree": 0}, "on_each_pair's_order": {"agree": 1, "disagree": 0}}, "RPA against RPA+rSE": {"on_each_member's_sign": {"agree": 2, "disagree": 0}, "on_each_pair's_order": {"agree": 1, "disagree": 0}, "mean_difference": 0.195, "mean_absolute_difference_as_percent_of_the_mean_size": 18.9, "mean_absolute_difference_in_changes_between_members_as_percent_of_their_mean_size": 27.8}, "r²SCAN+rVV10 against RPA+rSE": {"on_each_member's_sign": {"agree": 2, "disagree": 0}, "on_each_pair's_order": {"agree": 1, "disagree": 0}, "mean_difference": 0.02, "mean_absolute_difference_as_percent_of_the_mean_size": 1.9, "mean_absolute_difference_in_changes_between_members_as_percent_of_their_mean_size": 0.0}, "rev-vdW-DF2 against RPA+rSE": {"on_each_member's_sign": {"agree": 2, "disagree": 0}, "on_each_pair's_order": {"agree": 1, "disagree": 0}, "mean_difference": 0.135, "mean_absolute_difference_as_percent_of_the_mean_size": 13.1, "mean_absolute_difference_in_changes_between_members_as_percent_of_their_mean_size": 5.6}, "RPBE-D3 against RPA+rSE": {"on_each_member's_sign": {"agree": 2, "disagree": 0}, "on_each_pair's_order": {"agree": 1, "disagree": 0}, "mean_difference": 0.145, "mean_absolute_difference_as_percent_of_the_mean_size": 14.1, "mean_absolute_difference_in_changes_between_members_as_percent_of_their_mean_size": 27.8}, "HSE06-D3 against RPA+rSE": {"on_each_member's_sign": {"agree": 2, "disagree": 0}, "on_each_pair's_order": {"agree": 1, "disagree": 0}, "mean_difference": -0.095, "mean_absolute_difference_as_percent_of_the_mean_size": 9.2, "mean_absolute_difference_in_changes_between_members_as_percent_of_their_mean_size": 16.7}, "ωB97M-V against RPA+rSE": {"on_each_member's_sign": {"agree": 2, "disagree": 0}, "on_each_pair's_order": {"agree": 1, "disagree": 0}, "mean_difference": 0.02, "mean_absolute_difference_as_percent_of_the_mean_size": 1.9, "mean_absolute_difference_in_changes_between_members_as_percent_of_their_mean_size": 22.2}}}]}